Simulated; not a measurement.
{"material": "Pmmn Cu₃Sn(100) on Fm-3m Mg₂Sn(111)", "family": "metals on semiconductors and insulators", "design": {"substrate": "Mg2Sn", "film": "Cu3Sn", "fit": 1}, "method": "One abrupt interface between two stoichiometric slabs in vacuum, at 0 K, with the film strained to the substrate. Indices are on the axes of each space group's standard setting. Each crystal was relaxed beforehand in r²SCAN+rVV10 in VASP. The learned potential PET-MAD ranked its faces and endings, and with D3 chose the arrangement, and but for magnetic metals and some other magnets set the film's thinning and inner displacements and each slab's far face, which DFT holds as they are. r²SCAN+rVV10 in our DFT code (PAW, 480 eV, dipole correction) relaxed up to 6 Å on each side of the interface, and the same atoms of each slab alone, for up to three pairs of endings. The values are those of the pair with the highest work of separation less the cost of its two cuts, which is the potential's less what the bare slabs gain in DFT. Band edges are those of the unstrained bulk crystals in HSE06, plus any spin–orbit shift from r²SCAN in VASP, lined up by the atoms' potentials in each slab's middle, and followed to the interface along any field there.", "check_against_measurements": {"summary": "The barriers were compared with published measurements on 249 pairs, whatever face was measured and with a pair's two barriers related by its measured gap, and were 0.45 eV off for electrons and 0.53 for holes (root mean square), with the largest misses on wide gaps. Their differences between two substrates under one metal beat predicting none, though for electrons only narrowly without the gaps of over 5 eV, but those between two metals on one substrate didn't: they were 0.44 eV off against 0.38, though 70% of those measured at 0.2 eV or more had the right sign. The works were compared with those of 62 pairs, mostly from liquid drops on ceramics or glass and then raised by 28% (the median by which the solid metals' calculated surface energies exceed their liquids' measured surface tensions), and were 0.76 J/m² too high on average, most of all on nitrides, SiC and diamond, and their differences were worse than predicting none (1.04 against 0.54 J/m²). The dipole is unchecked. Where two metals' barriers were calculated to differ by 0.65 eV or more, the measured difference was typically a third of that, so a ranking of metals is the calculation's, and may not hold in real contacts. The 25 electron barriers that were calculated at 0.6 eV or less, with 1.5 eV or more for holes, were 0.5 eV too low on average. About a fifth of the library was added after this comparison: most of its magnets, ordered alloys and semimetals, every crystal of over 24 atoms, and those with Pr, Nd or a noble gas. Eleven electron barriers with those metals, seven of them Cr's, were then 0.77 eV off, or 0.43 without Cr on BN, which was 2.2 eV too low. Three more were stopped unfinished.", "properties": {"electron barrier": {"bar": "missed, with an error in a change of substrate of 0.63 eV, against a bar of 0.40 and 1.31 for predicting no change", "least_change_taken_as_resolved": "0.65 eV"}, "hole barrier": {"bar": "missed, with an error in a change of substrate of 0.80 eV, against a bar of 0.40 and 1.71 for predicting no change", "least_change_taken_as_resolved": "0.8 eV"}}, "failed": {"a barrier's change between two metals on one substrate": "an error of 0.44 eV, against a bar of 0.40 and 0.38 for predicting no change", "work of separation": "an error in a change of 1.04 J/m², against a bar of 0.45 and 0.54 for predicting no change"}}, "known_limit": "Against measurements of liquid metals on crystals with a gap, this method's works of separation did worse than predicting no change. They are those of ideal, clean faces, and can be many times the measured ones, above all on diamond, SiC and nitrides. Our DFT code often warns that a k-mesh, which is shifted off Γ, lacks the crystal's symmetry. For 107 bulk crystals with that warning, the HSE06 gaps were within 0.1 eV of VASP's. Its effect on the slabs is untested.", "warnings": ["Nothing tests how far the two crystals would react in time, or whether this interface could be grown. Other faces, endings or oxygen contents can give very different values."], "caution": "Some of these results are doubtful; see the notes after them.", "substrate": {"formula": "Mg2Sn", "space_group": "Fm-3m", "lattice_lengths_A": [6.737, 6.737, 6.737], "face": "(111)", "cells_in_the_ending": 1, "outer_planes_before_relaxing": "Mg, Sn at 1.0 Å, Mg at 1.9 Å", "on_the_relaxed_bare_face": "each element's outermost atom lies at a depth of 0.0 Å for Mg and 0.6 Å for Sn", "hse06_gap_eV": 0.04, "r2scan_rvv10_gap_without_spin_orbit_coupling_eV": 0.2, "spin_orbit_coupling_included": true, "bare_ionisation_energy_eV": 3.21, "bare_electron_affinity_eV": 3.17}, "film": {"formula": "Cu3Sn", "space_group": "Pmmn", "lattice_lengths_A": [4.282, 5.459, 4.757], "face": "(100)", "cells_in_the_ending": 1, "outer_planes_before_relaxing": "Cu₃Sn, Cu₃Sn at 2.1 Å", "on_the_relaxed_bare_face": "each element's outermost atom lies at a depth of 0.0 Å for Sn and 0.3 Å for Cu", "note": "The lattice lengths are the unstrained crystal's, and the bare levels the strained film's.", "bare_work_function_eV": 4.75}, "fit": "3 cells of Cu₃Sn(100) on 4 of Mg₂Sn(111), with [001] along [10-1], in 78.6 Å² and 144 atoms; the film is strained by +0.8% and +0.2% in the plane and −0.2% along its normal", "values": {"electron_barrier_eV": -0.07, "hole_barrier_eV": 0.11, "work_of_separation_J_per_m2": 1.08, "shortest_distance_across_A": 2.64, "interface_dipole_eV": 1.65}, "standard_errors": {"electron_barrier_eV": 0.2, "hole_barrier_eV": 0.2, "interface_dipole_eV": 0.2}, "definitions": {"electron_barrier_eV": "The substrate's conduction edge less the Fermi level.", "hole_barrier_eV": "The Fermi level less the substrate's valence edge.", "work_of_separation_J_per_m2": "The energy to part the interface into two relaxed slabs, with the film still strained.", "shortest_distance_across_A": "The shortest distance between an atom of the substrate and one of the film.", "interface_dipole_eV": "How far joining raises the film's levels against the substrate's, from where a common vacuum level puts them.", "standard_errors": "Rough allowances for tied endings, a field in a slab, charge in r²SCAN's bands or a semimetal's gap on the k-mesh. They aren't statistical, and leave out the method's own error."}, "search": ["the learned potential PET-MAD, with D3's dispersion, relaxed 32 placings, and has a work of separation of 1.22 J/m² for this one", "Mg₂Sn ends, before relaxing and in one cell of its face, in Mg, Sn at 1.0 Å, Mg at 1.9 Å", "Cu₃Sn ends, before relaxing and in one cell of its face, in Cu₃Sn, Cu₃Sn at 2.1 Å"], "other_endings": [], "bonding": "shortest distance across 2.64 Å (Cu–Mg, the film's atom first); contacts within 1.17 times their covalent radii and 0.7 Å of both atoms' shortest: Cu–Mg 11.4 per nm² at 2.64–2.83 Å, Sn–Mg 3.8 per nm² at 2.86–2.94 Å, Cu–Sn 2.5 per nm² at 3.10–3.12 Å", "structure": {"cell_A": [[4.764, 0.0, 0.0], [0.0, 16.503, 0.0], [0.0, 0.0, 48.0]], "symbols": "Mg Sn Mg Mg Sn Mg Mg Sn Mg Mg Sn Mg Mg Sn Mg Mg Sn Mg Mg Sn Mg Mg Sn Mg Mg Sn Mg Mg Sn Mg Mg Sn Mg Mg Sn Mg Mg Sn Mg Mg Sn Mg Mg Sn Mg Mg Sn Mg Mg Sn Mg Mg Sn Mg Mg Sn Mg Mg Sn Mg Mg Sn Mg Mg Sn Mg Mg Sn Mg Mg Sn Mg Cu Cu Cu Sn Cu Cu Cu Sn Cu Cu Cu Sn Cu Cu Cu Sn Cu Cu Cu Sn Cu Cu Cu Sn Cu Cu Cu Sn Cu Cu Cu Sn Cu Cu Cu Sn Cu Cu Cu Sn Cu Cu Cu Sn Cu Cu Cu Sn Cu Cu Cu Sn Cu Cu Cu Sn Cu Cu Cu Sn Cu Cu Cu Sn Cu Cu Cu Sn Cu Cu Cu Sn", "substrate_atoms": 72, "positions_from_the_learned_potential_A": [[0.0, 16.5, 6.9], [2.38, 1.37, 7.55], [0.0, 2.75, 8.64], [2.39, 1.37, 10.52], [0.0, 2.75, 11.53], [0.0, 0.0, 12.5], [0.0, 2.75, 14.45], [0.0, 0.0, 15.42], [2.38, 1.38, 16.39], [0.0, 0.0, 18.34], [2.38, 1.38, 19.31], [0.0, 2.75, 20.28], [2.38, 1.38, 22.22], [0.0, 2.75, 23.2], [4.76, 16.5, 24.07], [0.0, 2.72, 26.11], [4.68, 16.47, 26.93], [2.24, 1.17, 27.93], [2.38, 4.13, 6.9], [4.76, 5.5, 7.55], [2.38, 6.87, 8.64], [0.0, 5.5, 10.52], [2.38, 6.88, 11.53], [2.38, 4.13, 12.5], [2.38, 6.88, 14.45], [2.38, 4.13, 15.42], [4.76, 5.5, 16.39], [2.38, 4.13, 18.34], [0.0, 5.5, 19.31], [2.38, 6.88, 20.28], [0.0, 5.5, 22.22], [2.38, 6.88, 23.2], [2.38, 4.13, 24.24], [2.4, 6.87, 26.14], [2.4, 4.01, 27.39], [0.04, 5.45, 27.86], [0.0, 8.25, 6.9], [2.38, 9.63, 7.55], [0.0, 11.0, 8.64], [2.39, 9.63, 10.52], [0.0, 11.0, 11.53], [0.0, 8.25, 12.5], [0.0, 11.0, 14.45], [0.0, 8.25, 15.42], [2.38, 9.63, 16.39], [0.0, 8.25, 18.34], [2.38, 9.63, 19.31], [0.0, 11.0, 20.28], [2.38, 9.63, 22.22], [0.0, 11.0, 23.2], [0.01, 8.26, 24.19], [0.03, 11.01, 26.11], [0.02, 8.26, 27.16], [2.39, 9.64, 28.09], [2.38, 12.38, 6.9], [4.76, 13.75, 7.55], [2.38, 15.13, 8.64], [0.0, 13.75, 10.52], [2.38, 15.13, 11.53], [2.38, 12.38, 12.5], [2.38, 15.13, 14.45], [2.38, 12.38, 15.42], [4.76, 13.75, 16.39], [2.38, 12.38, 18.34], [0.0, 13.75, 19.31], [2.38, 15.13, 20.28], [0.0, 13.75, 22.22], [2.38, 15.13, 23.2], [2.39, 12.37, 24.17], [2.34, 15.06, 26.04], [2.41, 12.38, 27.12], [0.09, 13.86, 27.97], [2.32, 12.17, 40.76], [0.13, 10.73, 40.77], [0.14, 8.1, 40.77], [2.5, 9.42, 41.1], [4.14, 9.42, 38.7], [1.67, 10.73, 38.72], [1.67, 8.1, 38.72], [4.06, 12.17, 38.72], [2.31, 12.16, 36.62], [0.15, 10.77, 36.6], [0.15, 8.06, 36.6], [2.52, 9.41, 36.56], [4.26, 9.41, 34.49], [1.63, 10.83, 34.49], [1.62, 7.98, 34.48], [4.02, 12.16, 34.52], [2.37, 12.18, 32.36], [0.13, 10.78, 32.4], [0.14, 8.07, 32.35], [2.53, 9.4, 32.41], [4.19, 9.43, 30.15], [1.63, 10.78, 30.36], [1.62, 8.1, 30.23], [4.01, 12.1, 30.16], [2.32, 6.67, 40.76], [0.13, 5.23, 40.77], [0.14, 2.6, 40.77], [2.5, 3.92, 41.1], [4.14, 3.92, 38.7], [1.67, 5.23, 38.72], [1.67, 2.6, 38.72], [4.06, 6.67, 38.72], [2.31, 6.66, 36.62], [0.15, 5.26, 36.6], [0.15, 2.56, 36.6], [2.52, 3.91, 36.56], [4.22, 3.91, 34.45], [1.62, 5.3, 34.46], [1.63, 2.53, 34.45], [4.01, 6.66, 34.48], [2.28, 6.64, 32.36], [0.11, 5.27, 32.34], [0.14, 2.56, 32.3], [2.5, 3.93, 32.31], [4.1, 3.92, 30.14], [1.58, 5.28, 30.15], [1.7, 2.66, 30.13], [3.96, 6.74, 30.24], [2.32, 1.17, 40.76], [0.13, 16.23, 40.77], [0.14, 13.6, 40.77], [2.5, 14.92, 41.1], [4.14, 14.92, 38.7], [1.67, 16.23, 38.72], [1.67, 13.6, 38.72], [4.06, 1.16, 38.72], [2.31, 1.16, 36.62], [0.15, 16.27, 36.6], [0.15, 13.57, 36.6], [2.52, 14.92, 36.56], [4.26, 14.93, 34.46], [1.64, 16.36, 34.47], [1.63, 13.5, 34.49], [4.03, 1.18, 34.47], [2.37, 1.2, 32.32], [0.15, 16.34, 32.35], [0.14, 13.48, 32.41], [2.49, 14.91, 32.4], [4.23, 14.88, 30.38], [1.75, 16.21, 30.26], [1.65, 13.54, 30.23], [4.21, 1.13, 30.08]], "relaxed_positions_A": [[0.0, 16.5, 6.9], [2.38, 1.37, 7.55], [0.0, 2.75, 8.64], [2.39, 1.37, 10.52], [0.0, 2.75, 11.53], [0.0, 0.0, 12.5], [0.0, 2.75, 14.45], [0.0, 0.0, 15.42], [2.38, 1.38, 16.39], [0.0, 0.0, 18.34], [2.38, 1.38, 19.31], [0.0, 2.75, 20.28], [2.38, 1.38, 22.22], [0.0, 2.75, 23.2], [4.76, 16.5, 24.07], [-0.01, 2.71, 26.15], [4.68, 16.45, 26.93], [2.25, 1.16, 27.91], [2.38, 4.13, 6.9], [4.76, 5.5, 7.55], [2.38, 6.87, 8.64], [0.0, 5.5, 10.52], [2.38, 6.88, 11.53], [2.38, 4.13, 12.5], [2.38, 6.88, 14.45], [2.38, 4.13, 15.42], [4.76, 5.5, 16.39], [2.38, 4.13, 18.34], [0.0, 5.5, 19.31], [2.38, 6.88, 20.28], [0.0, 5.5, 22.22], [2.38, 6.88, 23.2], [2.37, 4.11, 24.26], [2.4, 6.86, 26.2], [2.39, 4.0, 27.41], [0.04, 5.43, 27.85], [0.0, 8.25, 6.9], [2.38, 9.63, 7.55], [0.0, 11.0, 8.64], [2.39, 9.63, 10.52], [0.0, 11.0, 11.53], [0.0, 8.25, 12.5], [0.0, 11.0, 14.45], [0.0, 8.25, 15.42], [2.38, 9.63, 16.39], [0.0, 8.25, 18.34], [2.38, 9.63, 19.31], [0.0, 11.0, 20.28], [2.38, 9.63, 22.22], [0.0, 11.0, 23.2], [0.01, 8.26, 24.2], [0.01, 11.02, 26.14], [0.03, 8.25, 27.22], [2.4, 9.66, 28.07], [2.38, 12.38, 6.9], [4.76, 13.75, 7.55], [2.38, 15.13, 8.64], [0.0, 13.75, 10.52], [2.38, 15.13, 11.53], [2.38, 12.38, 12.5], [2.38, 15.13, 14.45], [2.38, 12.38, 15.42], [4.76, 13.75, 16.39], [2.38, 12.38, 18.34], [0.0, 13.75, 19.31], [2.38, 15.13, 20.28], [0.0, 13.75, 22.22], [2.38, 15.13, 23.2], [2.38, 12.37, 24.16], [2.34, 15.06, 26.06], [2.39, 12.38, 27.11], [0.05, 13.83, 27.95], [2.32, 12.18, 40.78], [0.14, 10.75, 40.79], [0.14, 8.11, 40.79], [2.51, 9.43, 41.12], [4.15, 9.43, 38.73], [1.67, 10.74, 38.74], [1.67, 8.11, 38.74], [4.06, 12.18, 38.74], [2.31, 12.18, 36.64], [0.15, 10.78, 36.62], [0.15, 8.08, 36.62], [2.52, 9.43, 36.58], [4.28, 9.41, 34.5], [1.63, 10.84, 34.5], [1.62, 7.99, 34.49], [4.01, 12.18, 34.52], [2.36, 12.19, 32.34], [0.16, 10.8, 32.4], [0.16, 8.1, 32.33], [2.55, 9.42, 32.42], [4.17, 9.43, 30.13], [1.64, 10.78, 30.33], [1.63, 8.14, 30.22], [4.03, 12.11, 30.2], [2.32, 6.68, 40.78], [0.14, 5.25, 40.79], [0.14, 2.61, 40.79], [2.51, 3.93, 41.12], [4.15, 3.93, 38.73], [1.67, 5.24, 38.74], [1.67, 2.61, 38.74], [4.06, 6.68, 38.74], [2.31, 6.68, 36.64], [0.15, 5.28, 36.62], [0.15, 2.58, 36.62], [2.52, 3.93, 36.58], [4.23, 3.92, 34.48], [1.62, 5.3, 34.47], [1.64, 2.54, 34.47], [4.02, 6.67, 34.47], [2.26, 6.65, 32.35], [0.13, 5.26, 32.35], [0.16, 2.57, 32.33], [2.52, 3.93, 32.31], [4.13, 3.94, 30.15], [1.58, 5.28, 30.14], [1.68, 2.66, 30.11], [3.96, 6.73, 30.26], [2.32, 1.18, 40.78], [0.14, 16.25, 40.79], [0.14, 13.61, 40.79], [2.51, 14.93, 41.12], [4.15, 14.93, 38.73], [1.67, 16.25, 38.74], [1.67, 13.61, 38.74], [4.06, 1.18, 38.74], [2.31, 1.18, 36.64], [0.15, 16.28, 36.62], [0.15, 13.58, 36.62], [2.52, 14.93, 36.58], [4.28, 14.94, 34.48], [1.63, 16.37, 34.48], [1.64, 13.5, 34.49], [4.03, 1.18, 34.49], [2.37, 1.21, 32.34], [0.16, 16.34, 32.34], [0.16, 13.51, 32.41], [2.52, 14.92, 32.39], [4.24, 14.91, 30.34], [1.74, 16.24, 30.25], [1.65, 13.54, 30.19], [4.16, 1.17, 30.13]], "largest_force_eV_per_A": 0.015}, "notes_on_the_results": {"warnings": ["r²SCAN all but closes Mg₂Sn's gap, so its edges are less sure.", "The Fermi level has reached r²SCAN's own conduction band, whose carriers hold it back, so the barriers are less sure. The edges are read just behind the relaxed atoms.", "A negative barrier's size isn't reliable, since the edges were corrected after the charge had settled, and the k-mesh misses the band's extremum. It means that there is little or no barrier, and that the other is about the gap."]}, "run_times": ["structure search with the learned potential PET-MAD and D3 (144 atoms): 130 s on 16 vCPUs (AMD EPYC).", "r²SCAN+rVV10 potentials and edges of a bulk crystal in our DFT code (3 atoms): 4 s on 16 vCPUs (AMD EPYC).", "HSE06 band edges of a bulk crystal in our DFT code (3 atoms): 6 s on 16 vCPUs (AMD EPYC).", "r²SCAN+rVV10 relaxation of a slab in our DFT code, 3 runs (72 to 144 atoms): 121 to 644 s each on 16 vCPUs (Intel Xeon).", "r²SCAN+rVV10 single point of a slab in our DFT code, 3 runs (72 to 144 atoms): 102 to 496 s each on 16 vCPUs (Intel Xeon)."]}